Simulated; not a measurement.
{"formula": "Fr2HgH4", "space_group": "Pnma", "property": "orbital make-up of the electronic states", "method": {"name": "r²SCAN, with Löwdin's projections of the states", "program": "our DFT code", "known_error": "In our tests on 61 crystals, our DFT code and VASP agreed within 0.05 eV on a centre and 1 point on a share nine times in ten, but another choice of orbitals often changes a share by 10 to 60% of itself, and typically moves a centre by 0.1 eV, or by 0.3 for an early metal's d and 0.7 for a metal's p."}, "notes": ["Our DFT code projects the states on free atoms' orbitals, made orthogonal by Löwdin's method, and our own script averages over energy, so counts and shares are approximate.", "A shell's centre is the mean energy of the middle 80% of its filled states, over all its element's atoms, and its marks are the means around their 10% and 90% points. Its count includes its share of the bonds, so a formally empty shell has one too.", "Energies are from the valence-band top, and states are counted down to −12 eV, or −17 for Hg 5d. A shell may have gaps between its marks, so its centre is a mean and needn't be a level. Weight in a distant band can pull a mark far out, and the centre too.", "The shares of the highest filled and the lowest empty state are means over any states that are degenerate with them. Those within 0.3 eV can differ, since a flatter band nearby can outweigh that state.", "These states are calculated without spin–orbit coupling, which would split Hg 5d.", "The remaining notes are on the crystal's structure and ground state.", "Nearly all the compounds of Fr from which the hull is built are copies of like elements' compounds, so a missing competing phase is likelier than usual.", "The gap in r²SCAN is typically 20 to 30% too narrow, by our tests."], "caution": "Some of these results are doubtful; see the notes after them.", "values": {"filled_shells": {"Hg 5d": {"electrons_per_atom": 9.9, "centre_eV": -5.65, "lower_mark_eV": -6.1, "upper_mark_eV": -3.9}, "H 1s": {"electrons_per_atom": 1.5, "centre_eV": -1.54, "lower_mark_eV": -6.1, "upper_mark_eV": -0.2}}, "shares_within_0.3_eV_of_the_valence_band_top_percent": {"H 1s": 77, "Hg 5d": 11, "the rest": 12}, "shares_within_0.3_eV_of_the_conduction_band_bottom_percent": {"H 1s": 7, "the rest": 92}, "shares_of_the_highest_filled_state_percent": {"H 1s": 79, "Hg 5d": 11, "the rest": 10}, "shares_of_the_lowest_empty_state_percent": {"H 1s": 5, "the rest": 95}}, "structure": {"cell": {"a": 9.034, "b": 6.6, "c": 11.691}, "sites": [["Fr", "4c", 0.0155, 0.25, 0.1859], ["Fr", "4c", 0.3372, 0.25, 0.9079], ["Hg", "4c", 0.2582, 0.25, 0.5844], ["H", "4c", 0.1921, 0.25, 0.4379], ["H", "4c", 0.4558, 0.25, 0.5942], ["H", "8d", 0.1838, 0.0267, 0.6529]], "relaxed_in": "r²SCAN", "starting_structure": "a guess, made by putting other elements into another crystal's structure, with its cell estimated from like compounds, by learned potentials and a fit to DFT's volumes"}, "ground_state": {"method": "r²SCAN", "program": "our DFT code", "energy_above_hull_meV_per_atom": 0, "magnetic_order": "none"}, "notes_on_the_results": {"notes": ["The rest of the states lies in shells that aren't named, such as most elements' outer s, or in no orbital, as between the atoms. At the conduction-band bottom it is so large that the named shells are a poor description. Most metals' empty p shells aren't projected on, so their neighbours' counts and shares take in part of that weight."]}, "run_times": {"this_property": ["Our DFT code, r²SCAN single point with density of states (28 atoms, 36 k-points, 270-point k-mesh for the density of states): 1.8 min on 16 vCPUs (Intel Xeon)."]}}